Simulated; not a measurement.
{"reaction": "Ru(dmpd)2 + SiH(NH2)3 → RuH(dmpd) + Si(NH2)3(CH(C(CH2)(CH3))2)", "site": "SiH(NH2)3 stands for a hydride on nitride. The surface is silicon nitride.", "what": "Exchange. It breaks Ru–C and Si–H, and makes Ru–H and Si–C.", "abbreviations": {"dmpd": "2,4-dimethylpentadienyl, C7H11"}, "about": "In area-selective deposition, unwanted growth often starts at a few sites or flaws of the surface that should stay bare. This is one first reaction at such a site, of a precursor, a fragment of one, an inhibitor, a co-reactant or a by-product. The second reactant is a small molecule that stands for one site of a surface, and its other groups only cap the bonds that would go on into the solid. It's free in the gas, so it lacks the solid's stiffness, crowding and neighbouring sites, and a cap that bends round and binds can set a value or a trend. Each molecule is taken as a monomer, though some dimerise, as many of Al's do. The entropies and rates are those of two free molecules, so they don't give a chance of sticking to a surface. The reaction was listed by rule, so the same pair may react faster in another way, and its molecules may never have been made. A complex may be held by a cap, and needn't be the lowest. Formulas show which atoms were joined at the start, and no multiple bonds.", "method": {"program": "PySCF 2.15.1, in Gaussian basis sets with density fitting. Elements beyond Kr have scalar-relativistic core potentials, and lighter ones no relativity.", "search": "The learned potential OrbMol-v2 searched each molecule's shapes, conformers and spins. It sought the path from random guesses with the bonds half made, and by drawing the free molecules together, and followed each saddle down on both sides. Isomers of one complex are taken to interconvert freely.", "structures": "The lowest few forms of each molecule and the lowest path's saddles were relaxed in ωB97X-D3(BJ), in def2-TZVP with def2-SVP on C and H. So were that path's intermediates, and the reactants' complex and the deepest one where the potential binds them by over 34 kJ/mol, in one whole spin. That functional also gave the harmonic vibrations (by finite differences), the dipoles, the Mayer bond orders and the Hirshfeld charges, whose free atoms are spherical, spin-restricted Hartree–Fock ones.", "energies": "Single points on those structures in def2-TZVPD, with no counterpoise correction. ωB97M-V is the main method, and each molecule has the spin that is lowest in it. Open shells are unrestricted, and so is a singlet saddle, pair's complex or molecule with a partly filled d shell, where ωB97X-D3(BJ) finds that lower. Those states were tested for stability only in that functional, from which the others start. The d⁰ molecules of Cr, Ru and Os were tested too, unless a doubt says otherwise, but are taken as open shells only where all four functionals prefer that by 8 kJ/mol or more, since exact exchange favours it. Other singlet molecules are restricted and untested. r²SCAN has no exact exchange, and usually puts barriers too low. Spin–orbit coupling is left out, but for the levels of free O, OH and halogen atoms, which are from separate first-order PBE0 runs in our DFT code.", "thermal_terms": "Ideal gases at 1 bar, of rigid rotors with unscaled harmonic vibrations, each in one conformer. The entropy of modes under about 100 cm⁻¹ is damped by Grimme's formula. All the methods share these terms.", "rates": "Transition-state theory from the free reactants over each saddle, with Eckart's tunnelling. That is in series with their meeting, as hard spheres 5 Å across, and with the products' parting, by detailed balance with such a meeting (or for a single product, with its falling apart at kT/h). They're forward rates, in the limit of high pressure, with any complex in a steady state. An error of 10 kJ/mol changes one eightfold at 300 °C. The shared entropies' error can be tenfold too, and isn't in the spread."}, "known_errors": ["Against measurements on small molecules, ωB97M-V missed three of our five marks. Its reaction enthalpies are off by 7 kJ/mol on average (8%) in 27 cases with no transition metal, which passed, and by 20 (24%) in 14 with one, which missed. Its 16 rates of abstraction are off threefold on average, which passed. Its 12 other rates are off twentyfold, and their changes between like cases by 106%, which missed. The worst are its only two of transition metals: Ti(NMe2)4 with NH3 is ten million times too slow, for no known reason, and Fe(CO)4 with H2, which changes spin, 20,000 times too fast. Its 20 activation energies are off by 7 kJ/mol (42%), which missed. In that order CCSD(T), which lacks that Ti case, is off by 6%, 16%, elevenfold, eightfold and 21%. Four more cases have no calculated rate. Nearly all the rates are of silanes and germanes, and none is of Mo, W, Ru, Rh or Ir, nor of an exchange between centres, a silylation, an addition to an oxo or a transfer of O.", "In 47 random cases with a rate, most of them small, a separate search from other random starts gave one over ten times higher in 1 (2%), by 300,000 times, and over ten times lower in 2.", "DFT refines only the potential's lowest saddle for a stage, unless that fails. ", "No site's model was checked against a measurement on a surface. So a small difference between two sites may be chance."], "molecules": {"Ru(dmpd)2": {"spin": "singlet", "reacting_bonds": ["Ru–C 2.15 Å, order 0.51; summed over that group's 5 donor atoms, 2.79"], "charges_e": ["Ru +0.38"], "dipole_D": 2.13, "symmetry_number": 2}, "SiH(NH2)3": {"spin": "singlet", "reacting_bonds": ["Si–H 1.49 Å, order 0.95"], "charges_e": ["Si +0.42"], "dipole_D": 1.11, "symmetry_number": 1}, "RuH(dmpd)": {"spin": "singlet", "reacting_bonds": ["Ru–H 1.64 Å, order 0.88"], "charges_e": ["Ru +0.33"], "dipole_D": 3.11, "symmetry_number": 1}, "Si(NH2)3(CH(C(CH2)(CH3))2)": {"spin": "singlet", "reacting_bonds": ["Si–C 1.90 Å, order 0.94"], "charges_e": ["Si +0.45"], "dipole_D": 1.09, "symmetry_number": 1}}, "reaction_enthalpy_at_298_K_kJ_mol": {"ωB97M-V": 235.2, "PW6B95-D3(BJ)": 241.3, "PBE0-D3(BJ)": 237.4, "r²SCAN-D4": 243.4, "range": "8.2 kJ/mol, 3% of their mean size", "signs": "agree"}, "of_which_zero_point_kJ_mol": -10.7, "reaction_entropy_at_298_K_J_mol_K": 55.9, "ωB97M-V_reaction_free_energy_at_1_bar_kJ_mol": {"100 °C": 215.0, "200 °C": 210.3, "300 °C": 205.7, "400 °C": 201.2}, "paths": [{"whole_spin": "singlet", "tries": 112, "path": "The lowest found. A lower one may exist.", "stages": [{"saddle_between": "the reactants' complex and the products' complex, by descents in DFT", "imaginary_mode_cm-1": "87i", "enthalpy_over_the_free_reactants_at_298_K_kJ_mol": {"ωB97M-V": 152.2, "PW6B95-D3(BJ)": 154.0, "PBE0-D3(BJ)": 155.1, "r²SCAN-D4": 158.0, "range": "5.8 kJ/mol, 4% of their mean size", "signs": "agree"}, "of_which_zero_point_kJ_mol": 4.0, "entropy_at_298_K_J_mol_K": -190.2, "parting": ["Ru–C 2.29 Å, order 0.52; summed over that group's 5 donor atoms, 0.62", "Si–H 1.89 Å, order 0.39"], "forming": ["Ru–H 1.61 Å, order 0.54", "Si–C 2.58 Å, order 0.26"], "other_bonds_between_the_two": ["Ru–Si 2.30 Å, order 0.64", "Ru–N 2.22 Å, order 0.32"], "charge_on_the_first_reactants_atoms_e": -0.07, "structure_Å": "Ru 0.00 0.00 0.00; C -0.05 0.82 -1.99; H 0.92 0.68 -2.48; H -0.89 0.63 -2.66; C -0.25 1.92 -1.08; C -1.48 2.80 -1.19; H -1.18 3.75 -1.68; H -2.25 2.35 -1.82; H -1.91 3.04 -0.21; C 0.59 2.15 0.03; H 0.29 2.94 0.73; C 1.68 1.30 0.44; C 2.16 0.21 -0.33; H 2.33 0.27 -1.40; H 2.87 -0.45 0.19; C 2.20 1.53 1.84; H 2.92 2.36 1.82; H 1.39 1.79 2.54; H 2.73 0.65 2.22; C -2.54 1.04 2.08; H -3.12 1.66 2.77; H -1.51 0.82 2.34; C -3.06 0.62 0.91; C -4.45 1.09 0.51; H -4.96 1.59 1.34; H -4.35 1.81 -0.32; H -5.08 0.27 0.14; C -2.28 -0.16 -0.13; H -2.25 0.51 -0.99; C -2.98 -1.37 -0.72; C -3.99 -2.04 -0.15; H -4.40 -1.76 0.83; H -4.46 -2.89 -0.65; C -2.51 -1.77 -2.10; H -2.97 -2.72 -2.41; H -1.41 -1.87 -2.13; H -2.77 -0.99 -2.83; N -0.43 -3.49 0.46; H -0.76 -4.31 0.95; H 0.07 -3.69 -0.39; Si -0.77 -1.92 1.01; H 0.17 -1.50 -0.57; N 0.39 -0.97 1.96; H 0.09 -0.60 2.85; H 1.35 -1.25 1.98; N -1.99 -2.23 2.18; H -2.36 -1.42 2.68; H -2.78 -2.76 1.84"}], "lowest_complexes_found": [{"what": "the products' complex", "enthalpy_over_the_free_reactants_at_298_K_kJ_mol": {"ωB97M-V": -7.7, "PW6B95-D3(BJ)": 9.7, "PBE0-D3(BJ)": -6.2, "r²SCAN-D4": -3.9, "range": "17.4 kJ/mol, of values near zero", "signs": "differ"}, "entropy_at_298_K_J_mol_K": -195.6, "parting": ["Ru–C 2.14 Å, order 0.72; summed over that group's 5 donor atoms, 1.34", "Si–H 2.71 Å, order 0.05"], "forming": ["Ru–H 1.60 Å, order 0.79", "Si–C 1.88 Å, order 1.00"], "other_bonds_between_the_two": ["Ru–N 2.17 Å, order 0.40"], "charge_on_the_first_reactants_atoms_e": -0.14}]}], "rates": {"°C": [100, 200, 300, 400], "log10_rate_constant_cm3_per_molecule_and_s": {"ωB97M-V": [-39.7, -33.3, -30.1, -28.0], "PW6B95-D3(BJ)": [-40.6, -33.7, -30.3, -28.1], "PBE0-D3(BJ)": [-40.1, -33.6, -30.4, -28.2], "r²SCAN-D4": [-40.9, -34.0, -30.7, -28.4], "range": [1.2, 0.7, 0.6, 0.4]}, "ωB97M-V_log10_chance_per_collision": [-30.2, -23.8, -20.7, -18.5], "ωB97M-V_limited_at_300_°C_by": "a saddle", "ωB97M-V_tunnelling_factor_at_the_highest_saddle": [1.0, 1.0, 1.0, 1.0]}, "doubts": ["Some of these results are doubtful; see the notes after them."], "notes_on_the_results": {"doubts": ["The highest saddle is also held by another of the model's groups (Ru–N 2.22 Å, order 0.32). Unless that is a neighbouring group of the site itself, a surface may not offer it, so the saddle may lie too low."]}, "run_times": ["search over shapes, conformers and spins, with the learned potential OrbMol-v2, 2 runs (28 to 37 atoms): 232 to 268 s each on 16 vCPUs (AMD EPYC).", "ωB97X-D3(BJ) relaxations and vibrations, and single points in four functionals, in PySCF, 2 runs (28 to 37 atoms): 2,195 to 5,352 s each on 16 vCPUs (AMD EPYC).", "search over shapes, conformers and spins, with the learned potential OrbMol-v2, 2 runs (11 to 20 atoms): 30 to 119 s each on 4 vCPUs (AMD EPYC).", "ωB97X-D3(BJ) relaxations and vibrations, and single points in four functionals, in PySCF, 2 runs (11 to 20 atoms): 147 to 1,868 s each on 8 vCPUs (AMD EPYC, Intel Xeon).", "search for a reaction's path, with the learned potential OrbMol-v2 (48 atoms): 6,891 s on 16 vCPUs (AMD EPYC).", "ωB97X-D3(BJ) saddle search and vibrations, and single points in four functionals, in PySCF (48 atoms): 36,964 s on 32 vCPUs (Intel Xeon).", "ωB97X-D3(BJ) relaxation of a complex, its vibrations, and single points in four functionals, in PySCF (48 atoms): 14,508 s on 32 vCPUs (AMD EPYC)."]}